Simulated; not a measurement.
{"material": "P4₂/nmc ZrO₂(100) on P4₂/mnm GeO₂(100)", "family": "junctions of semiconductors and insulators", "design": {"substrate": "GeO2", "film": "ZrO2 P4_2/nmc", "fit": 1}, "method": "One abrupt interface between two stoichiometric slabs in vacuum, at 0 K, with the film strained to the substrate. Indices are on the axes of each space group's standard setting. Each crystal was relaxed beforehand in r²SCAN+rVV10 in VASP. The learned potential PET-MAD ranked its faces and endings, and with D3 chose the arrangement, and but for magnetic metals and some other magnets set the film's thinning and inner displacements and each slab's far face, which DFT holds as they are. r²SCAN+rVV10 in our DFT code (PAW, 480 eV, dipole correction) relaxed up to 6 Å on each side of the interface, and the same atoms of each slab alone, for up to three pairs of endings. The values are those of the pair with the highest work of separation less the cost of its two cuts, which is the potential's less what the bare slabs gain in DFT. Band edges are those of the unstrained bulk crystals in HSE06, plus any spin–orbit shift from r²SCAN in VASP, lined up by the atoms' potentials in each slab's middle, and followed to the interface along any field there.", "check_against_measurements": {"summary": "The valence offsets were compared with published measurements on 103 pairs, whatever face was measured, and the conduction offsets on 40, many of them derived from measured gaps. They were 0.91 and 0.93 eV off (root mean square). Half of the valence offsets were within 0.38 eV, but 19 missed by over 1 eV, and the worst by 3.9 eV. Sorted afterwards, those with a face that is said to be made neutral by a partly filled plane, or with a warning of a field, did no better than predicting no change, and those with a gap of over 6 eV were about 1.2 eV off. The work and the dipole are unchecked. About a fifth of the library was added after this comparison: most of its magnets, ordered alloys and semimetals, every crystal of over 24 atoms, and those with Pr, Nd or a noble gas.", "properties": {"valence offset": {"bar": "missed, with a mean error in a change of 0.92 eV, against a bar of 0.35 and 1.76 for predicting no change", "least_change_taken_as_resolved": "0.95 eV"}, "conduction offset": {"bar": "missed, with a mean error in a change of 0.70 eV, against a bar of 0.35 and 1.42 for predicting no change", "least_change_taken_as_resolved": "0.95 eV"}}}, "warnings": ["Nothing tests how far the two crystals would react in time, or whether this interface could be grown. Other faces, endings or oxygen contents can give very different values."], "substrate": {"formula": "GeO2", "space_group": "P4_2/mnm", "lattice_lengths_A": [4.4, 4.4, 2.875], "face": "(100)", "cells_in_the_ending": 1, "outer_planes_before_relaxing": "O, Ge at 0.9 Å, O at 1.7 Å, O at 2.2 Å", "on_the_relaxed_bare_face": "each element's outermost atom lies at a depth of 0.0 Å for O and 1.0 Å for Ge", "hse06_gap_eV": 3.75, "r2scan_rvv10_gap_without_spin_orbit_coupling_eV": 2.51, "spin_orbit_coupling_included": true, "bare_ionisation_energy_eV": 9.57, "bare_electron_affinity_eV": 5.82}, "film": {"formula": "ZrO2", "space_group": "P4_2/nmc", "lattice_lengths_A": [3.596, 3.596, 5.201], "face": "(100)", "cells_in_the_ending": 1, "outer_planes_before_relaxing": "ZrO₂, ZrO₂ at 1.8 Å", "on_the_relaxed_bare_face": "each element's outermost atom lies at a depth of 0.0 Å for O and 0.3 Å for Zr", "note": "The lattice lengths are the unstrained crystal's, and the bare levels the strained film's.", "hse06_gap_eV": 5.69, "r2scan_rvv10_gap_without_spin_orbit_coupling_eV": 4.58, "spin_orbit_coupling_included": true, "bare_ionisation_energy_eV": 7.03, "bare_electron_affinity_eV": 1.34}, "fit": "2 cells of ZrO₂(100) on 3 of GeO₂(100), with [001] along [01-1], in 37.9 Å² and 138 atoms; the film is strained by +4.5% and −2.9% in the plane and −0.3% along its normal", "values": {"valence_offset_eV": 2.58, "conduction_offset_eV": 4.52, "work_of_separation_J_per_m2": 0.58, "shortest_distance_across_A": 2.48, "interface_dipole_eV": 0.04, "alignment": "staggered (type II), with the lower conduction edge in GeO₂ and the higher valence edge in ZrO₂"}, "standard_errors": {}, "definitions": {"valence_offset_eV": "The film's valence edge less the substrate's.", "conduction_offset_eV": "The film's conduction edge less the substrate's.", "work_of_separation_J_per_m2": "The energy to part the interface into two relaxed slabs, with the film still strained.", "shortest_distance_across_A": "The shortest distance between an atom of the substrate and one of the film.", "interface_dipole_eV": "How far joining raises the film's levels against the substrate's, from where a common vacuum level puts them."}, "search": ["the learned potential PET-MAD, with D3's dispersion, relaxed 32 placings, and has a work of separation of 0.76 J/m² for this one", "GeO₂ ends, before relaxing and in one cell of its face, in O, Ge at 0.9 Å, O at 1.7 Å, O at 2.2 Å", "ZrO₂ ends, before relaxing and in one cell of its face, in ZrO₂, ZrO₂ at 1.8 Å"], "other_endings": [], "bonding": "shortest distance across 2.48 Å (Zr–O, the film's atom first); contacts within 1.17 times their covalent radii and 0.7 Å of both atoms' shortest: Zr–O 5.3 per nm² at 2.48–2.51 Å", "structure": {"cell_A": [[2.875, 4.4, 0.0], [-5.751, 4.4, 0.0], [0.0, 0.0, 51.2]], "symbols": "O Ge O O Ge O O Ge O O Ge O O Ge O O Ge O O Ge O O Ge O O Ge O O Ge O O Ge O O Ge O O Ge O O Ge O O Ge O O Ge O O Ge O O Ge O O Ge O O Ge O O Ge O O Ge O O Ge O O Ge O Zr O O Zr O O Zr O O Zr O O Zr O O Zr O O Zr O O Zr O O Zr O O Zr O O Zr O O Zr O O Zr O O Zr O O Zr O O Zr O O Zr O O Zr O O Zr O O Zr O O Zr O O Zr O O", "substrate_atoms": 72, "positions_from_the_learned_potential_A": [[-2.88, 6.0, 6.85], [-1.44, 6.52, 7.83], [-2.88, 7.6, 8.6], [-1.44, 5.32, 9.21], [-2.88, 4.4, 10.02], [-4.31, 3.54, 10.87], [-2.88, 5.74, 11.38], [-1.44, 6.6, 12.23], [-2.88, 7.46, 13.08], [-1.44, 5.26, 13.57], [-2.88, 4.4, 14.43], [-4.31, 3.54, 15.28], [-2.88, 5.74, 15.77], [-1.44, 6.6, 16.63], [-2.88, 7.46, 17.48], [-1.44, 5.26, 17.97], [-2.88, 4.4, 18.83], [-4.31, 3.55, 19.7], [-2.89, 5.74, 20.19], [-1.43, 6.6, 21.0], [-2.88, 7.53, 21.82], [-1.44, 5.37, 22.37], [-2.9, 4.4, 23.17], [-4.28, 3.66, 24.06], [-0.0, 1.6, 6.85], [-4.31, 6.52, 7.83], [0.0, 3.2, 8.6], [-4.31, 5.32, 9.21], [0.0, 0.0, 10.02], [1.44, 3.54, 10.87], [-0.0, 1.34, 11.38], [1.44, 2.2, 12.23], [-0.0, 3.06, 13.08], [-4.31, 5.26, 13.57], [0.0, 0.0, 14.43], [1.44, 3.54, 15.28], [0.0, 1.34, 15.77], [1.44, 2.2, 16.63], [-0.0, 3.06, 17.48], [-4.31, 5.26, 17.97], [0.0, 0.0, 18.83], [1.43, 3.55, 19.71], [-0.01, 1.34, 20.24], [1.43, 2.22, 21.02], [-0.02, 3.12, 21.92], [-4.32, 5.44, 22.49], [-2.86, 8.67, 23.24], [1.45, 3.63, 24.19], [-0.0, 6.0, 6.85], [-1.44, 2.12, 7.83], [-2.88, 3.2, 8.6], [1.44, 5.32, 9.21], [0.0, 4.4, 10.02], [-1.44, 3.54, 10.87], [-0.0, 5.74, 11.38], [-1.44, 2.2, 12.23], [-2.88, 3.06, 13.08], [1.44, 5.26, 13.57], [0.0, 4.4, 14.43], [-1.44, 3.54, 15.28], [-0.0, 5.74, 15.77], [-1.44, 2.2, 16.63], [-2.88, 3.06, 17.48], [1.44, 5.26, 17.97], [0.0, 4.4, 18.83], [-1.43, 3.56, 19.71], [0.02, 5.75, 20.21], [-1.44, 2.22, 21.04], [-2.85, 3.11, 21.88], [1.44, 5.4, 22.58], [0.01, 4.36, 23.25], [-1.47, 4.16, 24.35], [-1.39, 5.31, 44.03], [0.69, 5.08, 44.35], [-0.63, 2.97, 44.33], [-1.34, 1.9, 42.77], [-0.59, 6.48, 42.53], [-1.97, 4.2, 42.47], [-1.68, 5.05, 40.56], [0.35, 4.66, 40.56], [-0.98, 2.37, 40.72], [-1.53, 1.53, 38.88], [-0.72, 6.23, 38.88], [-2.16, 4.06, 38.88], [-1.66, 4.97, 37.09], [0.4, 4.67, 37.08], [-1.04, 2.45, 37.08], [-1.53, 1.53, 35.29], [-0.72, 6.23, 35.29], [-2.16, 4.06, 35.29], [-1.66, 4.97, 33.5], [0.4, 4.67, 33.5], [-1.04, 2.45, 33.5], [-1.53, 1.53, 31.71], [-0.72, 6.23, 31.71], [-2.16, 4.06, 31.71], [-1.69, 5.0, 29.95], [0.37, 4.72, 29.98], [-1.02, 2.45, 29.9], [-1.47, 1.66, 27.94], [-0.71, 6.41, 28.12], [-2.06, 4.13, 28.03], [-1.58, 5.34, 26.52], [0.4, 4.8, 26.43], [-0.61, 2.31, 26.28], [1.48, 3.11, 44.03], [-2.19, 7.28, 44.35], [-3.5, 5.17, 44.33], [-4.22, 4.1, 42.77], [2.29, 4.28, 42.53], [0.91, 2.0, 42.47], [1.2, 2.85, 40.56], [-2.53, 6.86, 40.56], [-3.86, 4.57, 40.72], [-4.4, 3.73, 38.88], [2.16, 4.03, 38.88], [0.72, 1.86, 38.88], [1.21, 2.77, 37.09], [-2.48, 6.87, 37.08], [-3.91, 4.64, 37.08], [-4.4, 3.73, 35.29], [2.16, 4.03, 35.29], [0.72, 1.86, 35.29], [1.21, 2.77, 33.5], [-2.48, 6.87, 33.5], [-3.91, 4.64, 33.5], [-4.4, 3.73, 31.71], [2.16, 4.03, 31.71], [0.72, 1.86, 31.71], [1.19, 2.87, 29.98], [-2.57, 6.78, 30.1], [-3.85, 4.44, 29.88], [-4.31, 4.05, 27.86], [2.18, 4.1, 28.15], [0.87, 1.83, 28.24], [1.32, 2.91, 26.54], [-2.31, 7.23, 26.34], [-3.67, 5.15, 26.25]], "relaxed_positions_A": [[-2.88, 6.0, 6.85], [-1.44, 6.52, 7.83], [-2.88, 7.6, 8.6], [-1.44, 5.32, 9.21], [-2.88, 4.4, 10.02], [-4.31, 3.54, 10.87], [-2.88, 5.74, 11.38], [-1.44, 6.6, 12.23], [-2.88, 7.46, 13.08], [-1.44, 5.26, 13.57], [-2.88, 4.4, 14.43], [-4.31, 3.54, 15.28], [-2.88, 5.74, 15.77], [-1.44, 6.6, 16.63], [-2.88, 7.46, 17.48], [-1.44, 5.26, 17.97], [-2.88, 4.4, 18.83], [-4.31, 3.54, 19.67], [-2.89, 5.74, 20.17], [-1.43, 6.6, 21.01], [-2.88, 7.54, 21.79], [-1.44, 5.37, 22.38], [-2.9, 4.38, 23.19], [-4.29, 3.59, 24.01], [-0.0, 1.6, 6.85], [-4.31, 6.52, 7.83], [0.0, 3.2, 8.6], [-4.31, 5.32, 9.21], [0.0, 0.0, 10.02], [1.44, 3.54, 10.87], [-0.0, 1.34, 11.38], [1.44, 2.2, 12.23], [0.0, 3.06, 13.08], [-4.31, 5.26, 13.57], [0.0, 0.0, 14.43], [1.44, 3.54, 15.28], [0.0, 1.34, 15.77], [1.44, 2.2, 16.63], [0.0, 3.06, 17.48], [-4.31, 5.26, 17.97], [0.0, 0.0, 18.83], [1.43, 3.54, 19.67], [-0.01, 1.33, 20.22], [1.43, 2.21, 21.04], [-0.02, 3.12, 21.89], [-4.32, 5.43, 22.48], [-2.86, 8.66, 23.23], [1.45, 3.6, 24.14], [-0.0, 6.0, 6.85], [-1.44, 2.12, 7.83], [-2.88, 3.2, 8.6], [1.44, 5.32, 9.21], [0.0, 4.4, 10.02], [-1.44, 3.54, 10.87], [-0.0, 5.74, 11.38], [-1.44, 2.2, 12.23], [-2.88, 3.06, 13.08], [1.44, 5.26, 13.57], [0.0, 4.4, 14.43], [-1.44, 3.54, 15.28], [0.0, 5.74, 15.77], [-1.44, 2.2, 16.63], [-2.88, 3.06, 17.48], [1.44, 5.26, 17.97], [0.0, 4.4, 18.83], [-1.43, 3.54, 19.67], [0.02, 5.74, 20.18], [-1.44, 2.21, 21.05], [-2.85, 3.12, 21.84], [1.44, 5.39, 22.55], [0.01, 4.35, 23.27], [-1.48, 4.08, 24.32], [-1.41, 5.28, 43.98], [0.66, 5.05, 44.3], [-0.65, 2.94, 44.28], [-1.37, 1.87, 42.72], [-0.61, 6.44, 42.48], [-1.99, 4.17, 42.42], [-1.7, 5.02, 40.51], [0.33, 4.63, 40.51], [-1.01, 2.33, 40.67], [-1.55, 1.5, 38.83], [-0.74, 6.2, 38.83], [-2.18, 4.03, 38.83], [-1.69, 4.94, 37.04], [0.37, 4.64, 37.04], [-1.06, 2.41, 37.04], [-1.55, 1.5, 35.24], [-0.74, 6.2, 35.24], [-2.18, 4.03, 35.24], [-1.69, 4.94, 33.45], [0.37, 4.64, 33.45], [-1.06, 2.41, 33.45], [-1.55, 1.5, 31.66], [-0.74, 6.2, 31.66], [-2.18, 4.03, 31.66], [-1.7, 4.97, 29.93], [0.37, 4.7, 29.9], [-1.03, 2.44, 29.83], [-1.46, 1.66, 27.9], [-0.69, 6.41, 28.06], [-2.06, 4.12, 27.98], [-1.56, 5.33, 26.49], [0.4, 4.81, 26.3], [-0.59, 2.31, 26.21], [1.46, 3.08, 43.98], [-2.21, 7.25, 44.3], [-3.53, 5.14, 44.28], [-4.24, 4.07, 42.72], [2.26, 4.24, 42.48], [0.88, 1.97, 42.42], [1.18, 2.82, 40.51], [-2.55, 6.83, 40.51], [-3.88, 4.53, 40.67], [-4.43, 3.7, 38.83], [2.13, 4.0, 38.83], [0.69, 1.83, 38.83], [1.19, 2.74, 37.04], [-2.5, 6.84, 37.04], [-3.93, 4.61, 37.04], [-4.43, 3.7, 35.24], [2.13, 4.0, 35.24], [0.69, 1.83, 35.24], [1.19, 2.74, 33.45], [-2.5, 6.84, 33.45], [-3.93, 4.61, 33.45], [-4.43, 3.7, 31.66], [2.13, 4.0, 31.66], [0.69, 1.83, 31.66], [1.18, 2.84, 29.96], [-2.58, 6.76, 30.0], [-3.86, 4.43, 29.82], [-4.32, 4.04, 27.82], [2.16, 4.1, 28.08], [0.86, 1.81, 28.18], [1.34, 2.89, 26.51], [-2.29, 7.24, 26.28], [-3.66, 5.15, 26.16]], "largest_force_eV_per_A": 0.023}, "run_times": ["structure search with the learned potential PET-MAD and D3 (138 atoms): 430 s on 16 vCPUs (AMD EPYC).", "r²SCAN+rVV10 potentials and edges of a bulk crystal in our DFT code, 2 runs (6 atoms): 4 s each on 16 vCPUs (AMD EPYC).", "HSE06 band edges of a bulk crystal in our DFT code, 2 runs (6 atoms): 5 to 6 s each on 16 vCPUs (AMD EPYC).", "r²SCAN+rVV10 relaxation of a slab in our DFT code, 3 runs (66 to 138 atoms): 47 to 289 s each on 16 vCPUs (AMD EPYC, Intel Xeon).", "r²SCAN+rVV10 single point of a slab in our DFT code, 3 runs (66 to 138 atoms): 37 to 150 s each on 16 vCPUs (AMD EPYC, Intel Xeon)."]}